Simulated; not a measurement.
{"material": "I-42d AgAlTe₂(110) on F-43m SiC(110)", "family": "junctions of semiconductors and insulators", "design": {"substrate": "SiC", "film": "AgAlTe2", "fit": 1}, "method": "One abrupt interface between two stoichiometric slabs in vacuum, at 0 K, with the film strained to the substrate. Indices are on the axes of each space group's standard setting. Each crystal was relaxed beforehand in r²SCAN+rVV10 in VASP. The learned potential PET-MAD ranked its faces and endings, and with D3 chose the arrangement, and but for magnetic metals and some other magnets set the film's thinning and inner displacements and each slab's far face, which DFT holds as they are. r²SCAN+rVV10 in our DFT code (PAW, 480 eV, dipole correction) relaxed up to 6 Å on each side of the interface, and the same atoms of each slab alone, for up to three pairs of endings. The values are those of the pair with the highest work of separation less the cost of its two cuts, which is the potential's less what the bare slabs gain in DFT. Band edges are those of the unstrained bulk crystals in HSE06, plus any spin–orbit shift from r²SCAN in VASP, lined up by the atoms' potentials in each slab's middle, and followed to the interface along any field there.", "check_against_measurements": {"summary": "The valence offsets were compared with published measurements on 103 pairs, whatever face was measured, and the conduction offsets on 40, many of them derived from measured gaps. They were 0.91 and 0.93 eV off (root mean square). Half of the valence offsets were within 0.38 eV, but 19 missed by over 1 eV, and the worst by 3.9 eV. Sorted afterwards, those with a face that is said to be made neutral by a partly filled plane, or with a warning of a field, did no better than predicting no change, and those with a gap of over 6 eV were about 1.2 eV off. The work and the dipole are unchecked. About a fifth of the library was added after this comparison: most of its magnets, ordered alloys and semimetals, every crystal of over 24 atoms, and those with Pr, Nd or a noble gas.", "properties": {"valence offset": {"bar": "missed, with a mean error in a change of 0.92 eV, against a bar of 0.35 and 1.76 for predicting no change", "least_change_taken_as_resolved": "0.95 eV"}, "conduction offset": {"bar": "missed, with a mean error in a change of 0.70 eV, against a bar of 0.35 and 1.42 for predicting no change", "least_change_taken_as_resolved": "0.95 eV"}}}, "known_limit": "Our DFT code often warns that a k-mesh, which is shifted off Γ, lacks the crystal's symmetry. For 107 bulk crystals with that warning, the HSE06 gaps were within 0.1 eV of VASP's. Its effect on the slabs is untested.", "warnings": ["Nothing tests how far the two crystals would react in time, or whether this interface could be grown. Other faces, endings or oxygen contents can give very different values."], "caution": "Some of these results are doubtful; see the notes after them.", "substrate": {"formula": "SiC", "space_group": "F-43m", "lattice_lengths_A": [4.35, 4.35, 4.35], "face": "(110)", "cells_in_the_ending": 1, "outer_planes_before_relaxing": "SiC, SiC at 1.5 Å", "on_the_relaxed_bare_face": "each element's outermost atom lies at a depth of 0.0 Å for C and 0.2 Å for Si", "hse06_gap_eV": 2.22, "r2scan_rvv10_gap_without_spin_orbit_coupling_eV": 1.68, "spin_orbit_coupling_included": false, "bare_ionisation_energy_eV": 6.72, "bare_electron_affinity_eV": 4.49}, "film": {"formula": "AgAlTe2", "space_group": "I-42d", "lattice_lengths_A": [6.338, 6.338, 12.03], "face": "(110)", "cells_in_the_ending": 1, "outer_planes_before_relaxing": "AgAlTe₂, AgAlTe₂ at 2.3 Å", "on_the_relaxed_bare_face": "each element's outermost atom lies at a depth of 0.0 Å for Te, 1.3 Å for Al and 1.3 Å for Ag", "note": "The lattice lengths are the unstrained crystal's, and the bare levels the strained film's.", "hse06_gap_eV": 1.96, "r2scan_rvv10_gap_without_spin_orbit_coupling_eV": 1.71, "spin_orbit_coupling_included": true, "bare_ionisation_energy_eV": 5.5, "bare_electron_affinity_eV": 3.54}, "fit": "1 cell of AgAlTe₂(110) on 4 of SiC(110), with [1-1-1] along [1-1-1], in 53.5 Å² and 132 atoms; the film is strained by +2.3% and −2.9% in the plane and +0.0% along its normal", "values": {"valence_offset_eV": 0.85, "conduction_offset_eV": 0.59, "work_of_separation_J_per_m2": 1.27, "shortest_distance_across_A": 1.99, "interface_dipole_eV": -0.37, "alignment": "staggered (type II), with the lower conduction edge in SiC and the higher valence edge in AgAlTe₂"}, "standard_errors": {}, "definitions": {"valence_offset_eV": "The film's valence edge less the substrate's.", "conduction_offset_eV": "The film's conduction edge less the substrate's.", "work_of_separation_J_per_m2": "The energy to part the interface into two relaxed slabs, with the film still strained.", "shortest_distance_across_A": "The shortest distance between an atom of the substrate and one of the film.", "interface_dipole_eV": "How far joining raises the film's levels against the substrate's, from where a common vacuum level puts them."}, "search": ["the learned potential PET-MAD, with D3's dispersion, relaxed 32 placings, and has a work of separation of 1.29 J/m² for this one", "SiC ends, before relaxing and in one cell of its face, in SiC, SiC at 1.5 Å", "AgAlTe₂ ends, before relaxing and in one cell of its face, in AgAlTe₂, AgAlTe₂ at 2.3 Å"], "other_endings": [], "bonding": "shortest distance across 1.99 Å (Al–C, the film's atom first); contacts within 1.17 times their covalent radii and 0.7 Å of both atoms' shortest: Al–C 1.9 per nm² at 1.99 Å, Ag–C 1.9 per nm² at 2.23 Å, Te–Si 3.7 per nm² at 2.55–2.64 Å, Ag–Si 1.9 per nm² at 2.87 Å", "structure": {"cell_A": [[6.152, 4.35, 0.0], [-6.152, 4.35, 0.0], [0.0, 0.0, 51.2]], "symbols": "Si C Si C Si C Si C Si C Si C Si C Si C Si C Si C Si C Si C Si C Si C Si C Si C Si C Si C Si C Si C Si C Si C Si C Si C Si C Si C Si C Si C Si C Si C Si C Si C Si C Si C Si C Si C Si C Si C Si C Si C Si C Si C Si C Si C Si C Si C Si C Si C Te Ag Al Te Te Ag Al Te Te Ag Al Te Te Ag Al Te Te Ag Al Te Te Ag Al Te Te Ag Al Te Te Ag Al Te Te Ag Al Te", "substrate_atoms": 96, "positions_from_the_learned_potential_A": [[-1.54, 6.3, 7.12], [-3.08, 5.48, 6.88], [-3.08, 4.35, 8.35], [4.61, 3.29, 8.39], [-1.54, 6.52, 9.96], [-3.08, 5.43, 9.93], [-3.08, 4.35, 11.47], [4.61, 3.27, 11.48], [-1.54, 6.53, 13.01], [-3.08, 5.44, 13.01], [-3.08, 4.35, 14.55], [4.61, 3.26, 14.55], [-1.54, 6.53, 16.09], [-3.08, 5.44, 16.09], [-3.08, 4.35, 17.62], [-1.54, 7.61, 17.62], [-1.53, 6.53, 19.15], [-3.07, 5.44, 19.15], [-3.08, 4.34, 20.66], [4.61, 3.26, 20.69], [-1.53, 6.52, 22.23], [-3.07, 5.46, 22.21], [-3.11, 4.15, 23.48], [4.61, 3.3, 23.69], [1.53, 1.95, 7.12], [-0.0, 1.13, 6.88], [-0.0, 0.0, 8.35], [1.54, 3.29, 8.39], [1.54, 2.17, 9.96], [-0.0, 1.08, 9.93], [-0.0, 0.0, 11.47], [1.54, 3.27, 11.48], [1.54, 2.18, 13.01], [-0.0, 1.09, 13.01], [-6.15, 4.35, 14.55], [1.54, 3.26, 14.55], [1.54, 2.18, 16.09], [0.0, 1.09, 16.09], [-0.0, 8.7, 17.62], [1.54, 3.26, 17.62], [1.54, 2.18, 19.16], [0.0, 1.09, 19.17], [6.15, 4.35, 20.7], [1.54, 3.26, 20.69], [1.53, 2.17, 22.26], [-0.0, 1.1, 22.28], [0.02, 8.59, 23.73], [1.54, 3.28, 23.71], [1.53, 6.3, 7.12], [-0.0, 5.48, 6.88], [-0.0, 4.35, 8.35], [-4.62, 3.29, 8.39], [1.54, 6.52, 9.96], [-0.0, 5.43, 9.93], [-0.0, 4.35, 11.47], [-4.62, 3.27, 11.48], [1.54, 6.53, 13.01], [-0.0, 5.44, 13.01], [0.0, 4.35, 14.55], [1.54, 7.61, 14.55], [1.54, 6.53, 16.09], [0.0, 5.44, 16.09], [-0.0, 4.35, 17.62], [1.54, 7.61, 17.62], [1.53, 6.53, 19.16], [-0.0, 5.44, 19.17], [0.01, 4.35, 20.7], [1.53, 7.61, 20.7], [1.53, 6.54, 22.27], [0.0, 5.45, 22.25], [0.05, 4.29, 23.72], [-4.61, 3.3, 23.74], [-1.54, 1.95, 7.12], [3.07, 5.48, 6.88], [3.08, 4.35, 8.35], [-1.54, 3.29, 8.39], [-1.54, 2.17, 9.96], [3.07, 5.43, 9.93], [3.08, 4.35, 11.47], [-1.54, 3.27, 11.48], [-1.54, 2.18, 13.01], [3.08, 5.44, 13.01], [3.08, 4.35, 14.55], [-1.54, 3.26, 14.55], [-1.54, 2.18, 16.09], [3.08, 5.44, 16.09], [3.08, 4.35, 17.62], [-1.54, 3.26, 17.62], [-1.53, 2.18, 19.17], [3.08, 5.45, 19.15], [3.07, 4.35, 20.66], [-1.53, 3.26, 20.72], [-1.53, 2.16, 22.27], [3.07, 5.48, 22.23], [3.05, 4.13, 23.47], [-1.55, 3.3, 23.8], [-0.08, 0.76, 44.32], [-1.14, 7.34, 43.01], [-1.06, 2.67, 43.02], [0.09, 4.9, 43.65], [-3.21, 2.93, 41.58], [0.97, 0.78, 41.78], [1.51, 5.08, 41.47], [2.89, 2.86, 41.31], [-0.08, 5.08, 39.35], [-1.67, 2.83, 39.25], [-1.64, 7.18, 39.26], [-0.07, 0.57, 39.17], [3.01, 2.75, 37.11], [1.41, 5.0, 37.03], [-4.72, 5.01, 37.02], [-3.16, 2.91, 36.93], [-0.08, 0.73, 34.88], [-1.67, 7.18, 34.77], [-1.64, 2.83, 34.78], [-0.07, 4.93, 34.69], [-3.15, 2.75, 32.63], [-4.74, 5.0, 32.55], [1.43, 5.01, 32.54], [2.99, 2.91, 32.45], [-0.15, 5.06, 30.46], [-1.77, 2.8, 30.21], [-1.63, 7.19, 30.32], [-0.09, 0.59, 30.22], [2.96, 2.78, 28.22], [1.53, 5.08, 28.31], [-4.67, 5.01, 28.12], [-3.15, 2.96, 27.81], [-0.27, 0.78, 26.17], [-2.24, 7.03, 25.69], [-1.45, 3.05, 25.77], [-0.1, 5.24, 26.07]], "relaxed_positions_A": [[-1.54, 6.3, 7.12], [-3.08, 5.48, 6.88], [-3.08, 4.35, 8.35], [4.61, 3.29, 8.39], [-1.54, 6.52, 9.96], [-3.08, 5.43, 9.93], [-3.08, 4.35, 11.47], [4.61, 3.27, 11.48], [-1.54, 6.53, 13.01], [-3.08, 5.44, 13.01], [-3.08, 4.35, 14.55], [4.61, 3.26, 14.55], [-1.54, 6.53, 16.09], [-3.08, 5.44, 16.09], [-3.08, 4.35, 17.62], [-1.54, 7.61, 17.62], [-1.54, 6.53, 19.16], [-3.08, 5.44, 19.16], [-3.08, 4.34, 20.68], [4.61, 3.26, 20.69], [-1.53, 6.52, 22.25], [-3.07, 5.46, 22.22], [-3.11, 4.18, 23.52], [4.6, 3.31, 23.7], [1.53, 1.95, 7.12], [-0.0, 1.13, 6.88], [-0.0, 0.0, 8.35], [1.54, 3.29, 8.39], [1.54, 2.17, 9.96], [-0.0, 1.08, 9.93], [-0.0, 0.0, 11.47], [1.54, 3.27, 11.48], [1.54, 2.18, 13.01], [0.0, 1.09, 13.01], [-6.15, 4.35, 14.55], [1.54, 3.26, 14.55], [1.54, 2.18, 16.09], [0.0, 1.09, 16.09], [0.0, 8.7, 17.62], [1.54, 3.26, 17.62], [1.53, 2.18, 19.16], [-0.0, 1.09, 19.17], [6.15, 4.35, 20.71], [1.54, 3.25, 20.69], [1.53, 2.18, 22.27], [-0.01, 1.1, 22.28], [0.02, 8.59, 23.72], [1.53, 3.26, 23.73], [1.53, 6.3, 7.12], [-0.0, 5.48, 6.88], [-0.0, 4.35, 8.35], [-4.62, 3.29, 8.39], [1.54, 6.52, 9.96], [-0.0, 5.43, 9.93], [-0.0, 4.35, 11.47], [-4.62, 3.27, 11.48], [1.54, 6.53, 13.01], [0.0, 5.44, 13.01], [0.0, 4.35, 14.55], [1.54, 7.61, 14.55], [1.54, 6.53, 16.09], [0.0, 5.44, 16.09], [0.0, 4.35, 17.62], [1.54, 7.61, 17.62], [1.53, 6.53, 19.17], [-0.0, 5.44, 19.17], [0.01, 4.35, 20.71], [1.53, 7.61, 20.7], [1.53, 6.54, 22.29], [-0.0, 5.46, 22.26], [0.06, 4.29, 23.73], [-4.6, 3.29, 23.77], [-1.54, 1.95, 7.12], [3.07, 5.48, 6.88], [3.08, 4.35, 8.35], [-1.54, 3.29, 8.39], [-1.54, 2.17, 9.96], [3.07, 5.43, 9.93], [3.08, 4.35, 11.47], [-1.54, 3.27, 11.48], [-1.54, 2.18, 13.01], [3.08, 5.44, 13.01], [3.08, 4.35, 14.55], [-1.54, 3.26, 14.55], [-1.54, 2.18, 16.09], [3.08, 5.44, 16.09], [3.08, 4.35, 17.62], [-1.54, 3.26, 17.62], [-1.54, 2.18, 19.17], [3.07, 5.45, 19.16], [3.07, 4.34, 20.68], [-1.54, 3.26, 20.72], [-1.54, 2.17, 22.28], [3.07, 5.47, 22.25], [3.04, 4.13, 23.52], [-1.55, 3.3, 23.81], [-0.06, 0.78, 44.36], [-1.11, 7.35, 43.05], [-1.04, 2.68, 43.06], [0.11, 4.92, 43.69], [-3.19, 2.94, 41.62], [0.99, 0.79, 41.82], [1.53, 5.09, 41.52], [2.92, 2.88, 41.35], [-0.06, 5.1, 39.4], [-1.64, 2.84, 39.29], [-1.62, 7.2, 39.3], [-0.05, 0.59, 39.21], [3.03, 2.76, 37.15], [1.43, 5.01, 37.07], [-4.7, 5.02, 37.06], [-3.14, 2.92, 36.97], [-0.06, 0.75, 34.92], [-1.64, 7.19, 34.81], [-1.62, 2.84, 34.82], [-0.05, 4.94, 34.73], [-3.12, 2.76, 32.67], [-4.72, 5.01, 32.59], [1.46, 5.02, 32.58], [3.01, 2.92, 32.49], [-0.14, 5.05, 30.52], [-1.76, 2.78, 30.23], [-1.61, 7.2, 30.36], [-0.05, 0.59, 30.25], [2.98, 2.79, 28.25], [1.54, 5.09, 28.39], [-4.64, 5.01, 28.14], [-3.12, 2.95, 27.84], [-0.27, 0.73, 26.21], [-2.13, 6.95, 25.73], [-1.42, 3.02, 25.78], [-0.05, 5.18, 26.12]], "largest_force_eV_per_A": 0.045}, "notes_on_the_results": {"warnings": ["Alone, the slab of SiC has states deep in its gap, as a face that isn't fully reconstructed does. Its bare levels, the dipole and the work may therefore be far from a real surface's, and so may the line-up where the crystals hardly bond."]}, "run_times": ["structure search with the learned potential PET-MAD and D3 (132 atoms): 373 s on 16 vCPUs (AMD EPYC).", "r²SCAN+rVV10 potentials and edges of a bulk crystal in our DFT code, 2 runs (2 to 8 atoms): 5 to 6 s each on 16 vCPUs (AMD EPYC, Intel Xeon).", "HSE06 band edges of a bulk crystal in our DFT code, 2 runs (2 to 8 atoms): 8 to 17 s each on 16 vCPUs (AMD EPYC, Intel Xeon).", "r²SCAN+rVV10 relaxation of a slab in our DFT code, 3 runs (36 to 132 atoms): 25 to 126 s each on 16 vCPUs (AMD EPYC, Intel Xeon).", "r²SCAN+rVV10 single point of a slab in our DFT code, 3 runs (36 to 132 atoms): 29 to 224 s each on 16 vCPUs (AMD EPYC, Intel Xeon)."]}